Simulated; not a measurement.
{"series": "Selective deposition: Mo(CO)₆ [hexacarbonylmolybdenum] on a layer of C₆H₆ [benzene] on each surface", "what_changes": "the surface", "about": "These values are gathered from the members' own records, and the series may have further members that aren't given here. A pair of members is compared in the methods that have both. The methods disagree on it if two put it in opposite orders, each by more than any stated margin, and it's otherwise too close to tell if one is within that margin. Signs are counted likewise. A percentage is null where the mean size is within the margin. Agreement between methods doesn't show that they're right.", "quantities": [{"quantity": "the whole precursor's adsorption energy on the full layer, in eV", "methods_and_checks": ["Plane-wave PAW DFT on slabs in the DFT code. Learned potentials proposed the structures, r²SCAN+rVV10 converged them, and any other method is a single point on those. Energies have no zero-point terms. Each member has the fastest of its searched reactions, by transition-state theory at 250 °C and 10 Pa, so the sort can change along the series. A product can fall back until its by-product leaves, or until a further step uses it up, which is assumed to take a second. An H atom that splits off an arriving molecule on a metal is assumed not to return. The layer is one packing in a small periodic cell, on an ideal slab, and a missing molecule repeats in every cell. A real layer has a range of gaps, and boundaries and dirt, and can spread aside to make room. A co-reactant can also change it, as by hydrolysing a silane's remaining ligands. So these numbers don't say whether a real film grows. No barrier in a layer has been checked against a measurement. Forty cases on layers were searched again, from another seed and with twice the effort. In r²SCAN+rVV10, 76 bound states moved by 0.06 eV on average (5% of the binding), and three were lower by 0.2 to 0.9 eV. 126 reactions' tops moved by 0.15 eV (13% of their mean distance from the gas's level): 12 were lower by 0.2 to 1.3 eV, and 14 higher by 0.2 to 1.0. So the fastest rate at 250 °C moved over a hundredfold on 17 of 75 faces. Both searches share their potentials and their rules for sites, and can miss the same path. These are calculated steps on ideal slabs, and no forecast of whether or where a film grows, even where the methods agree. A rule that we built on such steps called 22 of 50 published cases of selective deposition rightly (44%), where always saying “no selectivity” gets 25."], "members": [{"member": "bare W(110)", "r²SCAN+rVV10": -0.55, "rev-vdW-DF2": -0.43, "optB88-vdW": -0.63}]}, {"quantity": "the energy of the fastest reaction's top on the full layer, from the reactants, in eV", "methods_and_checks": ["Plane-wave PAW DFT on slabs in the DFT code. Learned potentials proposed the structures, r²SCAN+rVV10 converged them, and any other method is a single point on those. Energies have no zero-point terms. Each member has the fastest of its searched reactions, by transition-state theory at 250 °C and 10 Pa, so the sort can change along the series. A product can fall back until its by-product leaves, or until a further step uses it up, which is assumed to take a second. An H atom that splits off an arriving molecule on a metal is assumed not to return. The layer is one packing in a small periodic cell, on an ideal slab, and a missing molecule repeats in every cell. A real layer has a range of gaps, and boundaries and dirt, and can spread aside to make room. A co-reactant can also change it, as by hydrolysing a silane's remaining ligands. So these numbers don't say whether a real film grows. No barrier in a layer has been checked against a measurement. Forty cases on layers were searched again, from another seed and with twice the effort. In r²SCAN+rVV10, 76 bound states moved by 0.06 eV on average (5% of the binding), and three were lower by 0.2 to 0.9 eV. 126 reactions' tops moved by 0.15 eV (13% of their mean distance from the gas's level): 12 were lower by 0.2 to 1.3 eV, and 14 higher by 0.2 to 1.0. So the fastest rate at 250 °C moved over a hundredfold on 17 of 75 faces. Both searches share their potentials and their rules for sites, and can miss the same path. These are calculated steps on ideal slabs, and no forecast of whether or where a film grows, even where the methods agree. A rule that we built on such steps called 22 of 50 published cases of selective deposition rightly (44%), where always saying “no selectivity” gets 25."], "members": [{"member": "bare W(110)", "note": "Mo(CO)₆ → Mo(CO)₅* + CO*. Its top is a constrained structure, and no saddle. Somewhere on its path inhibitors have moved across the face, with no barrier calculated for that.", "r²SCAN+rVV10": -0.45, "rev-vdW-DF2": -0.2, "optB88-vdW": -0.57}]}, {"quantity": "the whole precursor's adsorption energy on the layer with one molecule missing, in eV", "methods_and_checks": ["Plane-wave PAW DFT on slabs in the DFT code. Learned potentials proposed the structures, r²SCAN+rVV10 converged them, and any other method is a single point on those. Energies have no zero-point terms. Each member has the fastest of its searched reactions, by transition-state theory at 250 °C and 10 Pa, so the sort can change along the series. A product can fall back until its by-product leaves, or until a further step uses it up, which is assumed to take a second. An H atom that splits off an arriving molecule on a metal is assumed not to return. The layer is one packing in a small periodic cell, on an ideal slab, and a missing molecule repeats in every cell. A real layer has a range of gaps, and boundaries and dirt, and can spread aside to make room. A co-reactant can also change it, as by hydrolysing a silane's remaining ligands. So these numbers don't say whether a real film grows. No barrier in a layer has been checked against a measurement. Forty cases on layers were searched again, from another seed and with twice the effort. In r²SCAN+rVV10, 76 bound states moved by 0.06 eV on average (5% of the binding), and three were lower by 0.2 to 0.9 eV. 126 reactions' tops moved by 0.15 eV (13% of their mean distance from the gas's level): 12 were lower by 0.2 to 1.3 eV, and 14 higher by 0.2 to 1.0. So the fastest rate at 250 °C moved over a hundredfold on 17 of 75 faces. Both searches share their potentials and their rules for sites, and can miss the same path. These are calculated steps on ideal slabs, and no forecast of whether or where a film grows, even where the methods agree. A rule that we built on such steps called 22 of 50 published cases of selective deposition rightly (44%), where always saying “no selectivity” gets 25."], "members": [{"member": "bare W(110)", "r²SCAN+rVV10": -2.82, "rev-vdW-DF2": -2.38, "optB88-vdW": -2.4}]}]}